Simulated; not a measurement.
{"formula": "Rb2InP2S7", "space_group": "C2/m", "property": "Bader charges", "method": {"name": "r²SCAN+rVV10, with Bader's analysis of the density", "program": "our DFT code", "known_error": "In our tests on over 100 crystals, our DFT code's and VASP's mean charges of an element differed by 0.01 e in the median, and by about 0.3 e at most, in perchlorates, where our DFT code's match a calculation with all the electrons."}, "notes": ["Sites are numbered by element in the order of the structure's list, and are given only where an element's atoms differ by 0.05 e or more.", "A Bader charge is not an oxidation state: in a salt it's usually smaller, and in an alloy it also counts how the atoms share the space.", "Our own script averages the atoms' charges, and gives any maximum of the density on a bond between two like atoms of a non-metal or metalloid to those atoms.", "The remaining notes are on the crystal's structure and ground state.", "The gap in r²SCAN+rVV10 is typically 20 to 30% too narrow, by our tests."], "values": {"mean_charges_e": {"Rb": 0.85, "In": 1.45, "P": 1.5, "S": -0.88}, "charges_of_unlike_sites_e": {"P1": 1.42, "P2": 1.58, "S1": -0.96, "S2": -0.93, "S3": -0.84, "S4": -0.85, "S5": -0.86}, "mean_basin_volumes_Å3": {"Rb": 28.1, "In": 15.2, "P": 10.6, "S": 32.1}}, "structure": {"cell": {"a": 14.631, "b": 10.745, "c": 8.699, "beta": 110.15}, "sites": [["Rb", "8j", 0.1711, 0.213, 0.6605], ["In", "4g", 0, 0.3107, 0], ["P", "4i", 0.0587, 0, 0.9413], ["P", "4i", 0.3914, 0, 0.6825], ["S", "4i", 0.0008, 0, 0.6995], ["S", "4i", 0.2738, 0, 0.4804], ["S", "4i", 0.3614, 0, 0.9026], ["S", "8j", 0.0283, 0.3403, 0.3034], ["S", "8j", 0.1408, 0.1544, 0.0381]], "relaxed_in": "r²SCAN+rVV10", "starting_structure": "a guess, made by putting other elements into another crystal's structure, and relaxing or resizing it with learned potentials"}, "ground_state": {"method": "r²SCAN+rVV10", "program": "our DFT code", "energy_above_hull_meV_per_atom": 0, "magnetic_order": "none"}, "run_times": {"this_property": ["Our DFT code, r²SCAN+rVV10 single point with Bader charges (24 atoms, 75 k-points): 30 s on 16 vCPUs (Intel Xeon)."]}}